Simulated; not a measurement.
{"formula": "Pb4Pt2Sb2O13", "space_group": "Imm2", "property": "effective masses", "method": {"name": "r²SCAN without spin–orbit coupling or phonons, as the bare bands' conductivity masses, averaged over each edge's carriers at 300 K", "program": "The DFT code and BoltzTraP2 26.3.1"}, "notes": ["A carrier's mass is the harmonic mean over directions.", "The distance to the next band is the least at one k-point, among the states within 0.1 eV of the edge.", "Spin–orbit coupling on its heavy atoms can change the masses markedly.", "The remaining notes are on the crystal's structure and ground state.", "With spin–orbit coupling a gap in r²SCAN is usually too narrow, so it needn't be nearer the real one than the gap without."], "caution": "Some of these results are doubtful; see the notes after them.", "values": {"electron_mass_mₑ": 0.34, "electron_masses_by_direction_mₑ": {"along a": 0.32, "along b": 0.34, "along c": 0.35}, "electron_density_of_states_mass_mₑ": 0.33, "effective_density_of_conduction_states_at_300_K_per_cm3": 4.8e+18, "conduction_bottom_at": "Γ", "distance_to_the_next_conduction_band_eV": 0.51, "hole_mass_mₑ": 1.1, "hole_masses_by_direction_mₑ": {"along b": 0.98, "along c": 1.1, "along a": 1.3}, "hole_density_of_states_mass_mₑ": 1.1, "effective_density_of_valence_states_at_300_K_per_cm3": 2.8e+19, "valence_top_at": "Γ", "distance_to_the_next_valence_band_eV": 0.72}, "structure": {"cell": {"a": 7.415, "b": 7.461, "c": 10.4}, "sites": [["Pb", "4c", 0.2531, 0, 0], ["Pb", "4d", 0, 0.254, 0.257], ["Pt", "4c", 0.2517, 0, 0.5009], ["Sb", "4d", 0, 0.2505, 0.7508], ["O", "2a", 0, 0, 0.1266], ["O", "2a", 0, 0, 0.4198], ["O", "2a", 0, 0, 0.8216], ["O", "2b", 0, 0.5, 0.0798], ["O", "2b", 0, 0.5, 0.6822], ["O", "8e", 0.1947, 0.3013, 0.8765], ["O", "8e", 0.1988, 0.2021, 0.6265]], "relaxed_in": "r²SCAN", "starting_structure": "a guess, made by putting other elements into another crystal's structure, and relaxing or resizing it with learned potentials"}, "ground_state": {"method": "r²SCAN", "program": "dft", "energy_above_hull_meV_per_atom": 0, "magnetic_order": "none"}, "notes_on_the_results": {"notes": ["The gap of these bands, 0.51 eV, is well under HSE06's with spin–orbit coupling, 1.20, so their edges may be other states than the real ones, or have other shapes.", "The remaining notes are on the crystal's structure and ground state.", "In our tests on compounds of Rh, Ir, Pd, Pt or Au with oxygen or a halogen, so narrow a gap in r²SCAN was typically 45 to 65% narrower than HSE06's, which may itself be too wide."], "on_the_method": {"known_error": "These bands' gap is far from HSE06's, which our tests don't cover, and a light band's mass can then be off by a factor of two or more."}}, "run_times": {"this_property": ["r²SCAN single point with band energies, 6 runs (21 atoms, 72 k-points): from 11 s (bands at 38 k-points) to 81 s (bands at 320 k-points) on 16 vCPUs (Intel Xeon), summing to 3.4 min.", "BoltzTraP2, band interpolation and Boltzmann transport (21 atoms, 2 bands, 282 irreducible k-points): 9 s on 4 vCPUs (Intel Xeon).", "Together these used 54 vCPU-minutes."]}}